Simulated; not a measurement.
{"reaction": "TiF4 + GeH3 → TiF3 + GeH3F", "what": "Abstraction in the gas: GeH3 takes F from Ti.", "about": "One reaction of two uncharged molecules in the gas. The first is a precursor for atomic layer or chemical vapour deposition, a fragment of one or the product of its earlier exchanges, and the other a co-reactant, etchant, by-product or radical that it may meet. Such reactions run where doses overlap, and are only analogues of those on a surface. The reaction was listed by rule, so the same pair may react faster in another way, and its molecules may never have been made. Each is taken as a monomer, though some, such as BH3 and many of Al's, dimerise. Formulas show which atoms are joined, and no multiple bonds.", "method": {"program": "PySCF 2.15.1, in Gaussian basis sets with density fitting. Elements beyond Kr have scalar-relativistic core potentials, and lighter ones no relativity.", "search": "The learned potential OrbMol-v2 searched each molecule's shapes, conformers and spins. It sought the path from random guesses with the bonds half made, and by drawing the free molecules together, and followed each saddle down on both sides. Isomers of one complex are taken to interconvert freely.", "structures": "The lowest few forms of each molecule and the lowest path's saddles were relaxed in ωB97X-D3(BJ), in def2-TZVP with def2-SVP on C and H. So were that path's intermediates, and the reactants' complex and the deepest one where the potential binds them by over 34 kJ/mol, in one whole spin. That functional also gave the harmonic vibrations (by finite differences), the dipoles, the Mayer bond orders and the Hirshfeld charges, whose free atoms are spherical, spin-restricted Hartree–Fock ones.", "energies": "Single points on those structures in def2-TZVPD, with no counterpoise correction. ωB97M-V is the main method, and each molecule has the spin that is lowest in it. Open shells are unrestricted, and so is a singlet saddle, pair's complex or molecule with a partly filled d shell, where ωB97X-D3(BJ) finds that lower. Those states were tested for stability only in that functional, from which the others start. The d⁰ molecules of Cr, Ru and Os were tested too, unless a doubt says otherwise, but are taken as open shells only where all four functionals prefer that by 8 kJ/mol or more, since exact exchange favours it. Other singlet molecules are restricted and untested. r²SCAN has no exact exchange, and usually puts barriers too low. Spin–orbit coupling is left out, but for the levels of free O, OH and halogen atoms, which are from separate first-order PBE0 runs in our DFT code.", "CCSD(T)": "On restricted Hartree–Fock orbitals with a frozen core, in def2-TZVPP, plus MP2's change on going to def2-QZVPP. It isn't extrapolated to a complete basis. Transition metals' outer s and p shells, and the d shells of Ga to Br and In to I, are correlated in these valence bases with no counterpoise correction, which overbinds their saddles and complexes (by up to 26 kJ/mol, or 39%, in a few tests in MP2).", "thermal_terms": "Ideal gases at 1 bar, of rigid rotors with unscaled harmonic vibrations, each in one conformer. The entropy of modes under about 100 cm⁻¹ is damped by Grimme's formula. All the methods share these terms.", "rates": "Transition-state theory from the free reactants over each saddle, with Eckart's tunnelling. That is in series with their meeting, as hard spheres 5 Å across, and with the products' parting, by detailed balance with such a meeting (or for a single product, with its falling apart at kT/h). They're forward rates, in the limit of high pressure, with any complex in a steady state. An error of 10 kJ/mol changes one eightfold at 300 °C. The shared entropies' error can be tenfold too, and isn't in the spread."}, "known_errors": ["Against measurements on small molecules, ωB97M-V missed three of our five marks. Its reaction enthalpies are off by 7 kJ/mol on average (8%) in 27 cases with no transition metal, which passed, and by 20 (24%) in 14 with one, which missed. Its 16 rates of abstraction are off threefold on average, which passed. Its 12 other rates are off twentyfold, and their changes between like cases by 106%, which missed. The worst are its only two of transition metals: Ti(NMe2)4 with NH3 is ten million times too slow, for no known reason, and Fe(CO)4 with H2, which changes spin, 20,000 times too fast. Its 20 activation energies are off by 7 kJ/mol (42%), which missed. In that order CCSD(T), which lacks that Ti case, is off by 6%, 16%, elevenfold, eightfold and 21%. Four more cases have no calculated rate. Nearly all the rates are of silanes and germanes, and none is of Mo, W, Ru, Rh or Ir, nor of an exchange between centres, a silylation, an addition to an oxo or a transfer of O.", "In 47 random cases with a rate, most of them small, a separate search from other random starts gave one over ten times higher in 1 (2%), by 300,000 times, and over ten times lower in 2.", "DFT refines only the potential's lowest saddle for a stage, unless that fails. "], "molecules": {"TiF4": {"spin": "singlet", "reacting_bonds": ["Ti–F 1.74 Å, order 0.98"], "dipole_D": 0.0, "symmetry_number": 12}, "GeH3": {"spin": "doublet", "dipole_D": 0.02, "symmetry_number": 3}, "TiF3": {"spin": "doublet", "dipole_D": 0.01, "symmetry_number": 6}, "GeH3F": {"spin": "singlet", "reacting_bonds": ["Ge–F 1.75 Å, order 0.92"], "charges_e": ["Ge +0.41"], "dipole_D": 2.18, "symmetry_number": 3}}, "reaction_enthalpy_at_298_K_kJ_mol": {"ωB97M-V": 7.0, "PW6B95-D3(BJ)": 9.4, "PBE0-D3(BJ)": 23.1, "r²SCAN-D4": 59.4, "CCSD(T)": 15.1, "range": "52.4 kJ/mol, 230% of their mean size", "signs": "agree"}, "of_which_zero_point_kJ_mol": 4.7, "reaction_entropy_at_298_K_J_mol_K": 17.2, "ωB97M-V_reaction_free_energy_at_1_bar_kJ_mol": {"100 °C": 0.8, "200 °C": -0.6, "300 °C": -1.8, "400 °C": -3.0}, "paths": [{"whole_spin": "doublet", "tries": 192, "path": "The lowest found. A lower one may exist.", "stages": [{"saddle_between": "the reactants' complex and the products' complex, by descents in DFT", "imaginary_mode_cm-1": "218i", "enthalpy_over_the_free_reactants_at_298_K_kJ_mol": {"ωB97M-V": 39.0, "PW6B95-D3(BJ)": 28.7, "PBE0-D3(BJ)": 34.2, "r²SCAN-D4": 33.1, "CCSD(T)": 51.6, "range": "22.9 kJ/mol, 61% of their mean size", "signs": "agree"}, "of_which_zero_point_kJ_mol": 5.6, "entropy_at_298_K_J_mol_K": -132.3, "parting": ["Ti–F 1.89 Å, order 0.63"], "forming": ["Ge–F 2.26 Å, order 0.21"], "other_bonds_between_the_two": ["Ti–Ge 2.74 Å, order 0.52"], "charge_on_the_first_reactants_atoms_e": -0.29, "spin_on_them": 0.6, "structure_Å": "Ti 0.00 0.00 0.00; F -1.35 0.98 0.55; F -0.41 -0.29 -1.71; F 0.23 -1.60 0.69; F 1.37 0.98 0.86; Ge 2.21 1.05 -1.24; H 1.45 2.25 -1.80; H 2.37 -0.13 -2.21; H 3.50 1.40 -0.51"}], "lowest_complexes_found": [{"what": "the products' complex", "enthalpy_over_the_free_reactants_at_298_K_kJ_mol": {"ωB97M-V": -65.8, "PW6B95-D3(BJ)": -60.1, "PBE0-D3(BJ)": -39.8, "r²SCAN-D4": 0.0, "range": "65.8 kJ/mol, 159% of their mean size", "signs": "too near zero to tell"}, "entropy_at_298_K_J_mol_K": -124.7, "parting": ["Ti–F 2.07 Å, order 0.28"], "forming": ["Ge–F 1.84 Å, order 0.61"], "charge_on_the_first_reactants_atoms_e": -0.36, "spin_on_them": 0.99}, {"what": "the reactants' complex", "enthalpy_over_the_free_reactants_at_298_K_kJ_mol": {"ωB97M-V": -1.4, "PW6B95-D3(BJ)": -8.6, "PBE0-D3(BJ)": -7.0, "r²SCAN-D4": -8.3, "range": "7.2 kJ/mol, of values near zero", "signs": "too near zero to tell"}, "entropy_at_298_K_J_mol_K": -117.4, "parting": ["Ti–F 1.76 Å, order 0.96"], "forming": ["Ge–F 3.20 Å, order 0.00"], "other_bonds_between_the_two": ["Ti–Ge 3.16 Å, order 0.25"], "charge_on_the_first_reactants_atoms_e": -0.14, "spin_on_them": 0.23}]}], "rates": {"°C": [100, 200, 300, 400], "log10_rate_constant_cm3_per_molecule_and_s": {"ωB97M-V": [-18.8, -17.6, -16.7, -16.0], "PW6B95-D3(BJ)": [-17.4, -16.4, -15.7, -15.2], "PBE0-D3(BJ)": [-18.2, -17.0, -16.2, -15.7], "r²SCAN-D4": [-18.1, -16.9, -16.1, -15.6], "CCSD(T)": [-20.6, -18.9, -17.8, -17.0], "range": [3.2, 2.5, 2.1, 1.8]}, "ωB97M-V_log10_chance_per_collision": [-9.3, -8.1, -7.3, -6.7], "ωB97M-V_limited_at_300_°C_by": "a saddle", "ωB97M-V_tunnelling_factor_at_the_highest_saddle": [1.0, 1.0, 1.0, 1.0]}, "run_times": ["search over shapes, conformers and spins, with the learned potential OrbMol-v2, 4 runs (4 to 5 atoms): 11 to 16 s each on 4 vCPUs (AMD EPYC, Intel Xeon).", "ωB97X-D3(BJ) relaxations and vibrations, and single points in four functionals, in PySCF (5 atoms): 105 s on 8 vCPUs (AMD EPYC).", "ωB97X-D3(BJ) relaxations and vibrations, and single points in four functionals, in PySCF, 2 runs (4 to 5 atoms): 32 to 65 s each on 4 vCPUs (AMD EPYC, Intel Xeon).", "ωB97X-D3(BJ) relaxations and vibrations, and single points in four functionals, in PySCF (4 atoms): 123 s on 16 vCPUs (AMD EPYC).", "search for a reaction's path, with the learned potential OrbMol-v2, 2 runs (9 atoms): 114 to 220 s each on 16 vCPUs (AMD EPYC).", "ωB97X-D3(BJ) saddle search and vibrations, and single points in four functionals, in PySCF (9 atoms): 1,705 s on 8 vCPUs (AMD EPYC).", "ωB97X-D3(BJ) relaxation of a complex, its vibrations, and single points in four functionals, in PySCF, 2 runs (9 atoms): 876 to 1,729 s each on 8 vCPUs (AMD EPYC).", "CCSD(T) in a triple-zeta basis, and MP2 in that and a quadruple-zeta one, in PySCF (9 atoms): 3,747 s on 32 vCPUs (AMD EPYC).", "CCSD(T) in a triple-zeta basis, and MP2 in that and a quadruple-zeta one, in PySCF, 2 runs (4 to 5 atoms): 162 to 515 s each on 8 vCPUs (AMD EPYC).", "CCSD(T) in a triple-zeta basis, and MP2 in that and a quadruple-zeta one, in PySCF, 2 runs (4 to 5 atoms): 47 to 65 s each on 4 vCPUs (AMD EPYC, Intel Xeon)."]}